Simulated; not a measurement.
{"material": "R-3m Bi₃Se₄(0001) on P-3m1 Ba₃MgNb₂O₉(0001)", "family": "metals on semiconductors and insulators", "design": {"substrate": "Ba3MgNb2O9", "film": "Bi3Se4", "fit": 1}, "method": "One abrupt interface between two stoichiometric slabs in vacuum, at 0 K, with the film strained to the substrate. Indices are on the axes of each space group's standard setting. Each crystal was relaxed beforehand in r²SCAN+rVV10 in VASP. The learned potential PET-MAD ranked its faces and endings, and with D3 chose the arrangement, and but for magnetic metals and some other magnets set the film's thinning and inner displacements and each slab's far face, which DFT holds as they are. r²SCAN+rVV10 in our DFT code (PAW, 480 eV, dipole correction) relaxed up to 6 Å on each side of the interface, and the same atoms of each slab alone, for up to three pairs of endings. The values are those of the pair with the highest work of separation less the cost of its two cuts, which is the potential's less what the bare slabs gain in DFT. Band edges are those of the unstrained bulk crystals in HSE06, plus any spin–orbit shift from r²SCAN in VASP, lined up by the atoms' potentials in each slab's middle, and followed to the interface along any field there.", "check_against_measurements": {"summary": "The barriers were compared with published measurements on 249 pairs, whatever face was measured and with a pair's two barriers related by its measured gap, and were 0.45 eV off for electrons and 0.53 for holes (root mean square), with the largest misses on wide gaps. Their differences between two substrates under one metal beat predicting none, though for electrons only narrowly without the gaps of over 5 eV, but those between two metals on one substrate didn't: they were 0.44 eV off against 0.38, though 70% of those measured at 0.2 eV or more had the right sign. The works were compared with those of 62 pairs, mostly from liquid drops on ceramics or glass and then raised by 28% (the median by which the solid metals' calculated surface energies exceed their liquids' measured surface tensions), and were 0.76 J/m² too high on average, most of all on nitrides, SiC and diamond, and their differences were worse than predicting none (1.04 against 0.54 J/m²). The dipole is unchecked. Where two metals' barriers were calculated to differ by 0.65 eV or more, the measured difference was typically a third of that, so a ranking of metals is the calculation's, and may not hold in real contacts. The 25 electron barriers that were calculated at 0.6 eV or less, with 1.5 eV or more for holes, were 0.5 eV too low on average. About a fifth of the library was added after this comparison: most of its magnets, ordered alloys and semimetals, every crystal of over 24 atoms, and those with Pr, Nd or a noble gas. Eleven electron barriers with those metals, seven of them Cr's, were then 0.77 eV off, or 0.43 without Cr on BN, which was 2.2 eV too low. Three more were stopped unfinished.", "properties": {"electron barrier": {"bar": "missed, with an error in a change of substrate of 0.63 eV, against a bar of 0.40 and 1.31 for predicting no change", "least_change_taken_as_resolved": "0.65 eV"}, "hole barrier": {"bar": "missed, with an error in a change of substrate of 0.80 eV, against a bar of 0.40 and 1.71 for predicting no change", "least_change_taken_as_resolved": "0.8 eV"}}, "failed": {"a barrier's change between two metals on one substrate": "an error of 0.44 eV, against a bar of 0.40 and 0.38 for predicting no change", "work of separation": "an error in a change of 1.04 J/m², against a bar of 0.45 and 0.54 for predicting no change"}}, "known_limit": "Against measurements of liquid metals on crystals with a gap, this method's works of separation did worse than predicting no change. They are those of ideal, clean faces, and can be many times the measured ones, above all on diamond, SiC and nitrides.", "warnings": ["Nothing tests how far the two crystals would react in time, or whether this interface could be grown. Other faces, endings or oxygen contents can give very different values."], "caution": "Some of these results are doubtful; see the notes after them.", "substrate": {"formula": "Ba3MgNb2O9", "space_group": "P-3m1", "lattice_lengths_A": [5.762, 5.762, 7.072], "face": "(0001)", "cells_in_the_ending": 2, "outer_planes_before_relaxing": "Mg, Ba₂O₆ at 1.2 Å, Nb₂ at 2.3 Å", "on_the_relaxed_bare_face": "each element's outermost atom lies at a depth of 0.0 Å for Mg, 0.5 Å for O, 0.7 Å for Ba and 1.7 Å for Nb", "hse06_gap_eV": 4.26, "r2scan_rvv10_gap_without_spin_orbit_coupling_eV": 3.29, "spin_orbit_coupling_included": true, "bare_ionisation_energy_eV": 4.91, "bare_electron_affinity_eV": 0.65}, "film": {"formula": "Bi3Se4", "space_group": "R-3m", "lattice_lengths_A": [4.327, 4.327, 37.874], "face": "(0001)", "cells_in_the_ending": 1, "outer_planes_before_relaxing": "Se, Bi at 1.4 Å", "on_the_relaxed_bare_face": "each element's outermost atom lies at a depth of 0.0 Å for Se and 1.4 Å for Bi", "note": "The lattice lengths are the unstrained crystal's, and the bare levels the strained film's.", "bare_work_function_eV": 4.76}, "fit": "7 cells of Bi₃Se₄(0001) on 4 of Ba₃MgNb₂O₉(0001), with [5-4-10] along [11-20], in 115.0 Å² and 229 atoms; the film is strained by +0.7% and +0.7% in the plane and −1.0% along its normal", "values": {"electron_barrier_eV": 3.44, "hole_barrier_eV": 0.82, "work_of_separation_J_per_m2": 0.4, "shortest_distance_across_A": 2.68, "interface_dipole_eV": 0.67}, "standard_errors": {}, "definitions": {"electron_barrier_eV": "The substrate's conduction edge less the Fermi level.", "hole_barrier_eV": "The Fermi level less the substrate's valence edge.", "work_of_separation_J_per_m2": "The energy to part the interface into two relaxed slabs, with the film still strained.", "shortest_distance_across_A": "The shortest distance between an atom of the substrate and one of the film.", "interface_dipole_eV": "How far joining raises the film's levels against the substrate's, from where a common vacuum level puts them."}, "search": ["the learned potential PET-MAD, with D3's dispersion, relaxed 32 placings, and has a work of separation of 0.55 J/m² for this one", "Ba₃MgNb₂O₉(0001) is made neutral by a partly filled outer plane, and ends, before relaxing and in 2 cells of its face, in Mg, Ba₂O₆ at 1.2 Å, Nb₂ at 2.3 Å", "Bi₃Se₄ ends, before relaxing and in one cell of its face, in Se, Bi at 1.4 Å"], "other_endings": [], "bonding": "shortest distance across 2.68 Å (Se–Mg, the film's atom first); contacts within 1.17 times their covalent radii and 0.7 Å of both atoms' shortest: Se–Mg 1.7 per nm² at 2.68–2.76 Å, Se–Ba 3.5 per nm² at 3.41–3.72 Å", "structure": {"cell_A": [[-11.524, 0.0, 0.0], [5.762, -9.98, 0.0], [0.0, 0.0, 46.08]], "symbols": "Mg Ba Ba O O O O O O Nb Nb Ba O O O Ba O O O Nb Nb O O O O O O Ba Ba Mg Mg Ba Ba O O O O O O Nb Nb Ba O O O Ba O O O Nb Nb O O O O O O Ba Ba Mg Mg Ba Ba O O O O O O Nb Nb Ba O O O Ba O O O Nb Nb O O O O O O Ba Ba Mg Mg Ba Ba O O O O O O Nb Nb Ba O O O Ba O O O Nb Nb O O O O O O Ba Ba Mg Mg Ba Ba O O O O O O Nb Nb Ba O O O Ba O O O Nb Nb O O O O O O Ba Ba Mg Mg Ba Ba O O O O O O Nb Nb Ba O O O Ba O O O Nb Nb O O O O O O Ba Ba Mg Se Bi Se Bi Se Bi Se Se Bi Se Bi Se Bi Se Se Bi Se Bi Se Bi Se Se Bi Se Bi Se Bi Se Se Bi Se Bi Se Bi Se Se Bi Se Bi Se Bi Se Se Bi Se Bi Se Bi Se", "substrate_atoms": 180, "positions_from_the_learned_potential_A": [[-8.64, -4.99, 6.73], [-0.15, -3.42, 7.5], [-2.74, -8.23, 7.4], [-2.9, -3.29, 7.54], [-1.5, -0.87, 7.32], [-1.41, -5.85, 7.54], [-5.77, -8.24, 7.31], [-4.36, -5.85, 7.51], [-7.13, -5.85, 7.31], [-2.91, -1.68, 8.43], [-5.72, -6.63, 8.41], [-8.64, -4.99, 9.9], [1.4, -2.52, 9.71], [-1.4, -2.48, 9.74], [0.03, -4.96, 9.74], [-2.88, -4.99, 9.7], [-1.46, -7.49, 9.75], [-4.34, -7.52, 9.71], [-5.8, -4.99, 9.71], [-0.0, -3.33, 11.0], [-2.87, -8.31, 11.01], [-0.0, -1.71, 12.06], [-1.4, -4.14, 12.06], [1.4, -4.14, 12.06], [-2.88, -6.7, 12.06], [-4.28, -9.13, 12.06], [-4.36, -4.14, 12.06], [-2.88, -1.66, 12.11], [-5.76, -6.65, 12.11], [2.88, -4.99, 13.28], [-2.88, -4.99, 13.28], [-0.0, -3.33, 14.46], [-2.88, -8.32, 14.46], [-2.88, -3.28, 14.51], [-1.48, -0.85, 14.51], [-1.4, -5.84, 14.51], [-5.76, -8.27, 14.51], [-4.36, -5.84, 14.51], [-7.16, -5.84, 14.51], [-2.88, -1.66, 15.55], [-5.76, -6.65, 15.55], [2.88, -4.99, 16.82], [-10.08, -2.49, 16.82], [-1.44, -2.49, 16.82], [-0.0, -4.99, 16.82], [-2.88, -4.99, 16.82], [-1.44, -7.48, 16.82], [-4.32, -7.48, 16.82], [-5.76, -4.99, 16.82], [-0.0, -3.33, 18.09], [-2.88, -8.32, 18.09], [-0.0, -1.71, 19.13], [-1.4, -4.14, 19.13], [1.4, -4.14, 19.13], [-2.88, -6.7, 19.13], [-4.28, -9.13, 19.13], [-4.36, -4.14, 19.13], [-2.88, -1.66, 19.18], [-5.76, -6.65, 19.18], [2.88, -4.99, 20.36], [-2.88, -4.99, 20.36], [-0.0, -3.33, 21.54], [-2.88, -8.32, 21.54], [-2.88, -3.28, 21.59], [-1.48, -0.85, 21.59], [-1.4, -5.84, 21.59], [-5.76, -8.27, 21.59], [-4.36, -5.84, 21.59], [-7.16, -5.84, 21.59], [-2.88, -1.66, 22.66], [-5.77, -6.65, 22.66], [-8.63, -4.98, 23.96], [-10.07, -2.5, 23.87], [-1.48, -2.51, 23.89], [-0.04, -5.02, 23.9], [-2.89, -5.0, 23.81], [-1.41, -7.49, 23.88], [-4.31, -7.46, 23.91], [-5.74, -4.99, 23.9], [-0.0, -3.32, 25.23], [-2.9, -8.33, 25.23], [0.03, -1.71, 26.11], [-1.42, -4.12, 26.29], [1.4, -4.13, 26.11], [-2.78, -6.67, 26.19], [-4.28, -9.05, 26.16], [-4.35, -4.17, 26.25], [-2.75, -1.57, 26.16], [-5.9, -6.72, 26.29], [-2.89, -5.01, 27.08], [-5.76, -9.98, 6.73], [2.73, -8.41, 7.5], [-5.62, -3.24, 7.4], [-0.02, -8.28, 7.54], [1.38, -5.86, 7.32], [-4.29, -0.86, 7.54], [-8.65, -3.25, 7.31], [-7.24, -0.86, 7.51], [-10.01, -0.86, 7.31], [-0.03, -6.67, 8.43], [-8.6, -1.64, 8.41], [-5.76, -9.98, 9.9], [4.28, -7.5, 9.71], [1.48, -7.47, 9.74], [2.91, -9.95, 9.74], [-5.77, -0.0, 9.7], [-4.34, -2.5, 9.75], [-7.22, -2.53, 9.71], [-8.68, -0.0, 9.71], [2.88, -8.32, 11.0], [-5.75, -3.32, 11.01], [2.88, -6.7, 12.06], [1.48, -9.13, 12.06], [4.28, -9.13, 12.06], [-5.76, -1.71, 12.06], [-7.16, -4.14, 12.06], [-1.48, -9.13, 12.06], [-0.0, -6.65, 12.11], [-8.64, -1.66, 12.11], [0.0, 0.0, 13.28], [-5.76, -0.0, 13.28], [2.88, -8.32, 14.46], [-5.76, -3.33, 14.46], [-0.0, -8.27, 14.51], [1.4, -5.84, 14.51], [-4.28, -0.85, 14.51], [-8.64, -3.28, 14.51], [-7.24, -0.85, 14.51], [-10.04, -0.85, 14.51], [-0.0, -6.65, 15.55], [-8.64, -1.66, 15.55], [0.0, 0.0, 16.82], [4.32, -7.48, 16.82], [1.44, -7.48, 16.82], [-2.88, -0.0, 16.82], [-5.76, -0.0, 16.82], [-4.32, -2.49, 16.82], [-7.2, -2.49, 16.82], [-8.64, -0.0, 16.82], [2.88, -8.32, 18.09], [-5.76, -3.33, 18.09], [2.88, -6.7, 19.13], [1.48, -9.13, 19.13], [4.28, -9.13, 19.13], [-5.76, -1.71, 19.13], [-7.16, -4.14, 19.13], [-1.48, -9.13, 19.13], [-0.0, -6.65, 19.18], [-8.64, -1.66, 19.18], [0.0, 0.0, 20.36], [-5.76, -0.0, 20.36], [2.88, -8.32, 21.54], [-5.76, -3.33, 21.54], [-0.0, -8.27, 21.59], [1.4, -5.84, 21.59], [-4.28, -0.85, 21.59], [-8.64, -3.28, 21.59], [-7.24, -0.85, 21.59], [-10.04, -0.85, 21.59], [-0.0, -6.65, 22.66], [-8.66, -1.67, 22.66], [-5.75, -9.97, 23.96], [-7.19, -7.47, 23.88], [1.41, -7.49, 23.88], [-2.91, -0.02, 23.87], [-5.77, -0.0, 23.8], [-4.3, -2.48, 23.91], [-7.19, -2.46, 23.93], [-8.65, -0.0, 23.9], [2.89, -8.3, 25.21], [-5.78, -3.34, 25.25], [2.89, -6.71, 26.12], [1.46, -9.13, 26.23], [4.27, -9.13, 26.1], [-5.72, -1.72, 26.3], [-7.15, -4.13, 26.13], [-1.48, -9.19, 26.2], [0.14, -6.58, 26.2], [-8.77, -1.75, 26.27], [-0.0, -9.98, 27.06], [-6.86, -3.39, 39.35], [-9.33, -2.91, 37.97], [3.02, -5.29, 36.01], [0.55, -4.82, 34.39], [-9.36, -2.94, 32.78], [3.04, -5.33, 30.77], [0.55, -4.88, 29.41], [-3.57, -6.24, 39.35], [-6.03, -5.76, 37.97], [-5.22, -8.14, 36.01], [3.84, -7.67, 34.39], [-6.05, -5.82, 32.76], [-5.26, -8.2, 30.8], [3.89, -7.67, 29.4], [-2.74, -1.96, 39.35], [-5.21, -1.49, 37.97], [-4.39, -3.87, 36.01], [-6.86, -3.39, 34.39], [-5.21, -1.44, 32.81], [-4.49, -3.82, 30.89], [-6.93, -3.38, 29.41], [-0.27, -9.09, 39.35], [-2.74, -8.62, 37.97], [-7.68, -1.01, 36.01], [-10.16, -0.54, 34.39], [-2.76, -8.61, 32.78], [-7.75, -1.09, 30.88], [-10.14, -0.61, 29.43], [0.55, -4.81, 39.35], [-1.92, -4.34, 37.97], [-1.1, -6.72, 36.01], [-3.57, -6.24, 34.39], [-1.93, -4.37, 32.76], [-1.09, -6.62, 30.87], [-3.57, -6.04, 29.48], [-10.15, -0.54, 39.35], [-1.09, -0.06, 37.97], [-0.28, -2.44, 36.01], [-2.75, -1.97, 34.39], [-1.03, -0.04, 32.71], [-0.24, -2.47, 30.81], [-2.77, -2.0, 29.54], [3.84, -7.66, 39.35], [1.38, -7.19, 37.97], [2.19, -9.57, 36.01], [-0.28, -9.1, 34.39], [1.34, -7.2, 32.75], [2.24, -9.57, 30.86], [-0.24, -9.17, 29.57]], "relaxed_positions_A": [[-8.64, -4.99, 6.73], [-0.15, -3.42, 7.5], [-2.74, -8.23, 7.4], [-2.9, -3.29, 7.54], [-1.5, -0.87, 7.32], [-1.41, -5.85, 7.54], [-5.77, -8.24, 7.31], [-4.36, -5.85, 7.51], [-7.13, -5.85, 7.31], [-2.91, -1.68, 8.43], [-5.72, -6.63, 8.41], [-8.64, -4.99, 9.9], [1.4, -2.52, 9.71], [-1.4, -2.48, 9.74], [0.03, -4.96, 9.74], [-2.88, -4.99, 9.7], [-1.46, -7.49, 9.75], [-4.34, -7.52, 9.71], [-5.8, -4.99, 9.71], [-0.0, -3.33, 11.0], [-2.87, -8.31, 11.01], [0.0, -1.71, 12.06], [-1.4, -4.14, 12.06], [1.4, -4.14, 12.06], [-2.88, -6.7, 12.06], [-4.28, -9.13, 12.06], [-4.36, -4.14, 12.06], [-2.88, -1.66, 12.11], [-5.76, -6.65, 12.11], [2.88, -4.99, 13.28], [-2.88, -4.99, 13.28], [0.0, -3.33, 14.46], [-2.88, -8.32, 14.46], [-2.88, -3.28, 14.51], [-1.48, -0.85, 14.51], [-1.4, -5.84, 14.51], [-5.76, -8.27, 14.51], [-4.36, -5.84, 14.51], [-7.16, -5.84, 14.51], [-2.88, -1.66, 15.55], [-5.76, -6.65, 15.55], [2.88, -4.99, 16.82], [-10.08, -2.49, 16.82], [-1.44, -2.49, 16.82], [0.0, -4.99, 16.82], [-2.88, -4.99, 16.82], [-1.44, -7.48, 16.82], [-4.32, -7.48, 16.82], [-5.76, -4.99, 16.82], [0.0, -3.33, 18.09], [-2.88, -8.32, 18.09], [0.0, -1.71, 19.13], [-1.4, -4.14, 19.13], [1.4, -4.14, 19.13], [-2.88, -6.7, 19.13], [-4.28, -9.13, 19.13], [-4.36, -4.14, 19.13], [-2.88, -1.66, 19.18], [-5.76, -6.65, 19.18], [2.88, -4.99, 20.36], [-2.88, -4.99, 20.36], [0.0, -3.33, 21.54], [-2.88, -8.32, 21.54], [-2.88, -3.28, 21.59], [-1.48, -0.85, 21.59], [-1.4, -5.84, 21.59], [-5.76, -8.27, 21.59], [-4.36, -5.84, 21.59], [-7.16, -5.84, 21.59], [-2.88, -1.66, 22.64], [-5.77, -6.66, 22.63], [-8.64, -4.99, 23.95], [-10.06, -2.5, 23.89], [-1.47, -2.51, 23.9], [-0.04, -5.02, 23.91], [-2.88, -5.0, 23.79], [-1.4, -7.49, 23.89], [-4.31, -7.45, 23.92], [-5.74, -4.99, 23.92], [0.01, -3.32, 25.24], [-2.91, -8.34, 25.22], [0.03, -1.7, 26.12], [-1.41, -4.11, 26.32], [1.4, -4.14, 26.13], [-2.77, -6.69, 26.21], [-4.28, -9.06, 26.17], [-4.37, -4.18, 26.27], [-2.76, -1.58, 26.12], [-5.87, -6.72, 26.22], [-2.89, -5.01, 27.03], [-5.76, -9.98, 6.73], [2.73, -8.41, 7.5], [-5.62, -3.24, 7.4], [-0.02, -8.28, 7.54], [1.38, -5.86, 7.32], [-4.29, -0.86, 7.54], [-8.65, -3.25, 7.31], [-7.24, -0.86, 7.51], [-10.01, -0.86, 7.31], [-0.03, -6.67, 8.43], [-8.6, -1.64, 8.41], [-5.76, -9.98, 9.9], [4.28, -7.5, 9.71], [1.48, -7.47, 9.74], [2.91, -9.95, 9.74], [-5.77, -0.0, 9.7], [-4.34, -2.5, 9.75], [-7.22, -2.53, 9.71], [-8.68, -0.0, 9.71], [2.88, -8.32, 11.0], [-5.75, -3.32, 11.01], [2.88, -6.7, 12.06], [1.48, -9.13, 12.06], [4.28, -9.13, 12.06], [-5.76, -1.71, 12.06], [-7.16, -4.14, 12.06], [-1.48, -9.13, 12.06], [0.0, -6.65, 12.11], [-8.64, -1.66, 12.11], [0.0, 0.0, 13.28], [-5.76, 0.0, 13.28], [2.88, -8.32, 14.46], [-5.76, -3.33, 14.46], [0.0, -8.27, 14.51], [1.4, -5.84, 14.51], [-4.28, -0.85, 14.51], [-8.64, -3.28, 14.51], [-7.24, -0.85, 14.51], [-10.04, -0.85, 14.51], [0.0, -6.65, 15.55], [-8.64, -1.66, 15.55], [0.0, 0.0, 16.82], [4.32, -7.48, 16.82], [1.44, -7.48, 16.82], [-2.88, 0.0, 16.82], [-5.76, 0.0, 16.82], [-4.32, -2.49, 16.82], [-7.2, -2.49, 16.82], [-8.64, 0.0, 16.82], [2.88, -8.32, 18.09], [-5.76, -3.33, 18.09], [2.88, -6.7, 19.13], [1.48, -9.13, 19.13], [4.28, -9.13, 19.13], [-5.76, -1.71, 19.13], [-7.16, -4.14, 19.13], [-1.48, -9.13, 19.13], [0.0, -6.65, 19.18], [-8.64, -1.66, 19.18], [0.0, 0.0, 20.36], [-5.76, 0.0, 20.36], [2.88, -8.32, 21.54], [-5.76, -3.33, 21.54], [0.0, -8.27, 21.59], [1.4, -5.84, 21.59], [-4.28, -0.85, 21.59], [-8.64, -3.28, 21.59], [-7.24, -0.85, 21.59], [-10.04, -0.85, 21.59], [0.0, -6.65, 22.64], [-8.66, -1.67, 22.63], [-5.76, -9.98, 23.96], [-7.18, -7.47, 23.9], [1.42, -7.49, 23.89], [-2.9, -0.02, 23.88], [-5.76, -0.0, 23.79], [-4.29, -2.48, 23.93], [-7.19, -2.46, 23.94], [-8.65, -0.01, 23.92], [2.9, -8.3, 25.23], [-5.78, -3.35, 25.24], [2.89, -6.71, 26.14], [1.47, -9.13, 26.25], [4.28, -9.13, 26.13], [-5.73, -1.74, 26.32], [-7.16, -4.13, 26.14], [-1.49, -9.19, 26.22], [0.13, -6.6, 26.15], [-8.75, -1.74, 26.21], [-0.0, -9.99, 27.02], [-6.88, -3.36, 39.27], [-9.34, -2.89, 37.9], [3.0, -5.27, 35.94], [0.53, -4.8, 34.32], [-9.36, -2.95, 32.71], [3.04, -5.29, 30.67], [0.53, -4.82, 29.33], [-3.59, -6.22, 39.27], [-6.05, -5.74, 37.9], [-5.23, -8.12, 35.94], [3.82, -7.65, 34.32], [-6.08, -5.8, 32.7], [-5.3, -8.17, 30.72], [3.84, -7.69, 29.32], [-2.76, -1.94, 39.27], [-5.23, -1.47, 37.9], [-4.41, -3.84, 35.94], [-6.88, -3.37, 34.32], [-5.23, -1.45, 32.75], [-4.49, -3.81, 30.83], [-6.91, -3.38, 29.32], [-0.29, -9.07, 39.27], [-2.76, -8.59, 37.9], [-7.7, -0.99, 35.94], [-10.17, -0.52, 34.32], [-2.78, -8.62, 32.73], [-7.76, -1.06, 30.8], [-10.17, -0.58, 29.35], [0.53, -4.79, 39.27], [-1.94, -4.32, 37.9], [-1.12, -6.7, 35.94], [-3.59, -6.22, 34.32], [-1.94, -4.34, 32.71], [-1.07, -6.56, 30.82], [-3.55, -6.1, 29.48], [-10.17, -0.51, 39.27], [-1.11, -0.04, 37.9], [-0.3, -2.42, 35.94], [-2.77, -1.95, 34.32], [-1.05, -0.05, 32.68], [-0.24, -2.43, 30.74], [-2.78, -2.0, 29.51], [3.82, -7.64, 39.27], [1.36, -7.17, 37.9], [2.17, -9.55, 35.94], [-0.3, -9.07, 34.32], [1.35, -7.19, 32.71], [2.22, -9.54, 30.81], [-0.27, -9.15, 29.55]], "largest_force_eV_per_A": 0.053}, "notes_on_the_results": {"warnings": ["Ba₃MgNb₂O₉'s bare levels, and so the dipole, are those of its partly filled plane, and may be far from a real surface's. So may the line-up, where the crystals hardly bond."]}, "run_times": ["structure search with the learned potential PET-MAD and D3 (229 atoms): 517 s on 16 vCPUs (AMD EPYC).", "r²SCAN+rVV10 potentials and edges of a bulk crystal in our DFT code (15 atoms): 8 s on 16 vCPUs (AMD EPYC).", "HSE06 band edges of a bulk crystal in our DFT code (15 atoms): 10 s on 16 vCPUs (AMD EPYC).", "r²SCAN+rVV10 relaxation of a slab in our DFT code, 3 runs (49 to 229 atoms): 44 to 2,634 s each on 16 vCPUs (AMD EPYC, Intel Xeon).", "r²SCAN+rVV10 single point of a slab in our DFT code (229 atoms): 621 s on 60 vCPUs (AMD EPYC).", "r²SCAN+rVV10 single point of a slab in our DFT code, 2 runs (49 to 180 atoms): 101 to 563 s each on 16 vCPUs (Intel Xeon)."]}